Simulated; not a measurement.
{"property": "how strain changes a point defect's energies", "host": "4H-SiC", "formula": "SiC", "defect": "an interstitial O", "symbol": "O_i", "method": "Plane-wave PAW DFT, in a supercell of 400 sites with one k-point at Γ, Gaussian smearing of 0.01 eV and no symmetry, at 0 K and without vibrations, dispersion or spin–orbit coupling. Each charge starts from its own lowest site, structure and spin, which a search of many sites, rebonded shapes and random moves had found in r²SCAN and HSE06, without strain and with an older build. HSE06 relaxed the atoms to 0.005 eV/Å without strain, and to 0.01 at each strain of the series. DD-r²SCAN and r²SCAN each moved the atoms again, without strain. Each method has its own lattice and elastic constants, and its cutoff's middle is 510 eV in HSE06, 570 eV in DD-r²SCAN and 570 eV in r²SCAN. DD-r²SCAN is a dielectric-dependent global hybrid on r²SCAN, whose 15.1% of exact exchange is the inverse of r²SCAN's optical permittivity. G₀W₀ gives only the slope of the host's gap, on r²SCAN's orbitals and lattice and among 6×6×2 k-points. Each relaxed cell was searched for lower electronic states, with an open shell's net spin held. A strained one starts from the unstrained structure and magnetic order, so another form may come lower under strain. Dipoles come from the stress less the perfect supercell's, averaged over the defect's own symmetry. Charged formation energies have Kumagai and Oba's correction, with r²SCAN's static permittivity and its slope in the strain. Their dipoles take the band edge's own slope, in place of the program's estimated offset.", "known_error": "Against measurements, and as a share of their mean size, HSE06 missed the volumes of 12 dopants in Si, Ge, GaAs and diamond by 20% on average, the pressure shifts of 16 levels in Si, Ge, GaAs and InP by 19%, and the traceless dipoles of 6 defects in Si and diamond by 26%, with every clear sign right. Most of those levels' shifts are largely the band's own. No other host was checked, and so no oxide or nitride.", "definitions": "Strain and stress are positive in tension. The conventional cell's a lies along x and its b in the plane of x and y, and tensors are listed as xx, yy, zz, yz, xz and xy. The elastic dipole is minus the formation energy's slope in the strain, with the atoms' chemical potentials fixed. The relaxation volume is that energy's slope in the pressure, where 1 Å³ is 6.24 meV/GPa. It's the crystal's change of volume at a fixed number of sites. An atom's listed neighbours are only its nearest, and may leave out bonds that are over about a tenth longer. A charged defect's values depend on where its electrons go, and have the Fermi level tied to the valence band's top unless they name the conduction band. Where a strain splits either edge, dipoles and slopes take its mean, while the series takes the highest valence state and the lowest conduction one. Under biaxial strain the crystal is a film on the named plane with a free face, and under uniaxial stress a bar along the named direction with free sides, both by linear elasticity. Slopes are for the printed orientation under each equivalent plane or direction. The series takes at each sign the one that lowers the energy most, as if the defect could turn. Each charge is oriented and turned by itself, so the difference of two charges' printed slopes needn't be a level's. The values hold only for the printed form and its copies under the host's symmetry. Any form on an unlike site or along an unlike bond (basal instead of along c, or the reverse) wasn't strained, though it can lie close in energy and have slopes of the other sign.", "notes": [], "host_crystal": {"space_group": "P6_3mc", "a_b_c_Å": {"HSE06": [3.073, 3.073, 10.056], "DD-r²SCAN": [3.069, 3.069, 10.048], "r²SCAN": [3.078, 3.078, 10.077]}, "volume_per_atom_Å3": {"HSE06": 10.28, "DD-r²SCAN": 10.25, "r²SCAN": 10.33}, "bulk_modulus_GPa": {"HSE06": 232, "DD-r²SCAN": 235, "r²SCAN": 227}, "elastic_constants_in_HSE06_GPa": {"C11": 528, "C12": 115, "C13": 57, "C33": 577, "C44": 171, "C66": 207}, "band_gap_eV": {"HSE06": 3.15, "DD-r²SCAN": 3.51}, "gap_under_pressure_meV_per_GPa": {"HSE06": 2.3, "DD-r²SCAN": 3.0, "r²SCAN": 2.3, "G₀W₀": 4.4}, "dipole_to_add_per_unit_charge_for_the_conduction_band_in_HSE06_eV": [-2.6, -2.6, 6.8, 0.0, 0.0, 0.0]}, "states": [{"charge": 1, "net_spin_μB": 1, "structure_in_HSE06": {"point_group_within_0.04_Å": "m", "in_words": "One O has 1 C at 1.38 Å and 2 Si at 1.75 Å, and lies 0.80 Å from a site of C, which in the perfect crystal has 4 neighbours at a mean 1.88 Å. One C has 1 O at 1.38 Å and 2 Si at 1.81 Å, and lies 0.58 Å from a site of C, which in the perfect crystal has 4 neighbours at a mean 1.88 Å. The largest moments, in μB, are 0.53 on C.", "nearest_atoms_Å": ["C 0.49 -0.29 -0.39", "O -0.49 0.29 0.39", "Si -1.69 -0.96 0.71", "Si -0.02 1.94 0.71", "Si 0.17 -0.10 -2.16", "Si 1.83 -1.05 0.57"]}, "Bader_charges_and_volumes_in_HSE06": "O -1.57 e and 10.0 Å³; C -0.95 e and 11.3 Å³; the perfect host's C -2.87 e and 16.3 Å³; the perfect host's Si +2.87 e and 4.3 Å³", "elastic_dipole_eV": {"HSE06": [20.4, 11.0, 12.0, 3.0, -5.2, -8.2], "DD-r²SCAN": [20.7, 11.0, 12.1, 3.2, -5.5, -8.4], "r²SCAN": [20.5, 11.0, 11.9, 3.1, -5.4, -8.2]}, "relaxation_volume_Å3": {"HSE06": 9.9, "DD-r²SCAN": 9.9, "r²SCAN": 10.2}, "relaxation_volume_with_the_Fermi_level_at_the_conduction_band_Å3": {"HSE06": 10.3, "DD-r²SCAN": 10.4, "r²SCAN": 10.6}, "slopes_of_the_formation_energy": {"meV_per_%_of_biaxial_strain": {"(0 0 1)": {"HSE06": -290, "DD-r²SCAN": -295, "r²SCAN": -295}}, "meV_per_%_of_strain_under_uniaxial_stress": {"[1 0 0], [0 1 0]": {"HSE06": -172, "DD-r²SCAN": -176, "r²SCAN": -175}, "[1 1 0]": {"HSE06": -1, "DD-r²SCAN": 0, "r²SCAN": -4}}}}, {"charge": 0, "net_spin_μB": 0, "structure_in_HSE06": {"point_group_within_0.1_Å": "m", "in_words": "One O lies between the sites, with 1 C at 1.40 Å and 1 Si at 1.59 Å. The host's other largest moves are C by 0.47 Å and Si by 0.43 Å.", "nearest_atoms_Å": ["O 0.00 0.00 0.00", "C 0.00 -0.60 1.26", "Si 0.00 -0.49 -1.51"]}, "Bader_charges_and_volumes_in_HSE06": "O -1.51 e and 9.9 Å³", "elastic_dipole_eV": {"HSE06": [3.0, 8.0, 31.5, -1.5, 0.0, 0.0], "DD-r²SCAN": [2.9, 8.1, 32.0, -1.8, 0.0, 0.0], "r²SCAN": [2.9, 8.0, 31.5, -1.7, 0.0, 0.0]}, "relaxation_volume_Å3": {"HSE06": 9.8, "DD-r²SCAN": 9.8, "r²SCAN": 10.0}, "slopes_of_the_formation_energy": {"meV_per_%_of_biaxial_strain": {"(0 0 1)": {"HSE06": -48, "DD-r²SCAN": -51, "r²SCAN": -53}}, "meV_per_%_of_strain_under_uniaxial_stress": {"[1 0 0]": {"HSE06": 11, "DD-r²SCAN": 10, "r²SCAN": 10}, "[1 1 0], [0 1 0]": {"HSE06": -34, "DD-r²SCAN": -36, "r²SCAN": -37}}}}, {"charge": -2, "net_spin_μB": 0, "structure_in_HSE06": {"point_group_within_0.1_Å": "3m", "in_words": "One O lies between the sites, with 4 Si at 1.77 to 1.79 Å.", "nearest_atoms_Å": ["O 0.00 0.00 0.00", "Si 0.00 0.00 1.77", "Si 0.00 -1.68 -0.62", "Si 1.45 0.84 -0.62", "Si -1.45 0.84 -0.62"]}, "Bader_charges_and_volumes_in_HSE06": "O -1.79 e and 8.5 Å³", "elastic_dipole_eV": {"HSE06": [11.0, 11.0, 21.8, 0.0, 0.0, 0.0], "DD-r²SCAN": [11.3, 11.3, 22.2, 0.0, 0.0, 0.0], "r²SCAN": [10.8, 10.8, 21.8, 0.0, 0.0, 0.0]}, "relaxation_volume_Å3": {"HSE06": 10.1, "DD-r²SCAN": 10.2, "r²SCAN": 10.3}, "relaxation_volume_with_the_Fermi_level_at_the_conduction_band_Å3": {"HSE06": 9.4, "DD-r²SCAN": 9.2, "r²SCAN": 9.5}, "slopes_of_the_formation_energy": {"meV_per_%_of_biaxial_strain": {"(0 0 1)": {"HSE06": -177, "DD-r²SCAN": -185, "r²SCAN": -178}}, "meV_per_%_of_strain_under_uniaxial_stress": {"[1 0 0], [1 1 0], [0 1 0]": {"HSE06": -70, "DD-r²SCAN": -74, "r²SCAN": -71}}}}], "levels": [{"transition": "(+1/0)", "above_the_valence_band_eV": {"HSE06": 0.43, "DD-r²SCAN": 0.64, "r²SCAN": 0.12}, "growth_of_its_distance_from_the_valence_band_meV_per_GPa": {"HSE06": -1, "DD-r²SCAN": -1, "r²SCAN": -1}, "growth_of_its_distance_from_the_conduction_band_meV_per_GPa": {"HSE06": 3, "DD-r²SCAN": 4, "r²SCAN": 3}}, {"transition": "(0/-2)", "above_the_valence_band_eV": {"HSE06": 2.49, "DD-r²SCAN": 2.57, "r²SCAN": 2.01}, "growth_of_its_distance_from_the_valence_band_meV_per_GPa": {"HSE06": 1, "DD-r²SCAN": 1, "r²SCAN": 1}, "growth_of_its_distance_from_the_conduction_band_meV_per_GPa": {"HSE06": 1, "DD-r²SCAN": 2, "r²SCAN": 2}}], "agreement_of_the_methods": "Each of the defect's volumes and slopes has 3 methods. Of the 12 that aren't close to zero, they agree on every sign, and their range is a median 3% of the largest size.", "series_in_HSE06": {"hydrostatic_pressure": {"volume_change_%": [-1.5, 0.0, 1.5], "pressure_GPa": [3.6, 0.0, -3.38], "band_gap_eV": [3.153, 3.146, 3.138], "charge_+1": {"change_in_formation_energy_meV": [220, 0, -213], "the_same_at_the_conduction_band_meV": [227, 0, -221], "mean_distance_from_O_to_its_1_nearest_C_Å": [1.379, 1.382, 1.385]}, "charge_0": {"change_in_formation_energy_meV": [217, 0, -211], "mean_distance_from_O_to_its_1_nearest_C_Å": [1.396, 1.398, 1.4]}, "charge_-2": {"change_in_formation_energy_meV": [222, 0, -217], "mean_distance_from_O_to_its_4_nearest_Si_Å": [1.776, 1.782, 1.788]}, "(+1/0)_above_the_valence_band_eV": [0.427, 0.431, 0.432], "(0/-2)_above_the_valence_band_eV": [2.492, 2.486]}, "biaxial_strain_on_(0 0 1)": {"strain_%": [-2.0, -1.0, 0.0, 1.0, 2.0], "stress_GPa": [-13.7, -6.58, 0.0, 6.06, 11.62], "volume_change_per_unit_strain": 1.8, "band_gap_eV": [2.986, 3.073, 3.146, 3.145, 3.042], "rise_of_the_valence_top_beyond_its_mean_slope_meV": [13, 3, 0, 64, 161], "charge_+1": {"change_in_formation_energy_meV": [605, 296, 0, -223, -406], "the_same_at_the_conduction_band_meV": [445, 223, 0, -224, -510], "mean_distance_from_O_to_its_1_nearest_C_Å": [1.377, 1.38, 1.382, 1.385, 1.387]}, "charge_0": {"change_in_formation_energy_meV": [82, 44, 0, -50, -105], "mean_distance_from_O_to_its_1_nearest_C_Å": [1.387, 1.393, 1.398, 1.404, 1.409]}, "charge_-2": {"change_in_formation_energy_meV": [324, 170, 0, -304, -675], "mean_distance_from_O_to_its_4_nearest_Si_Å": [1.768, 1.775, 1.782, 1.789, 1.796]}, "(+1/0)_above_the_valence_band_eV": [-0.093, 0.179, 0.431, 0.604, 0.731], "notes": ["At -2%, (+1/0) lies in the valence band, so the charge +1 isn't stable in the gap there, though the supercell holds it."]}, "uniaxial_stress_along_[1 0 0]_unless_another_is_named": {"strain_%": [-1.0, 0.0, 1.0], "stress_GPa": [-5.12, 0.0, 4.87], "volume_change_per_unit_strain": 0.71, "band_gap_eV": [3.04, 3.146, 3.069], "rise_of_the_valence_top_beyond_its_mean_slope_meV": [55, 0, 50], "charge_+1": {"direction": ["[1 1 0]", null, "[1 0 0]"], "change_in_formation_energy_meV": [52, 0, -124], "the_same_at_the_conduction_band_meV": [-54, 0, -201], "mean_distance_from_O_to_its_1_nearest_C_Å": [1.382, 1.382, 1.384]}, "charge_0": {"direction": ["[1 0 0]", null, "[1 1 0]"], "change_in_formation_energy_meV": [-13, 0, -36], "mean_distance_from_O_to_its_1_nearest_C_Å": [1.397, 1.398, 1.401]}, "charge_-2": {"change_in_formation_energy_meV": [-40, 0, -170], "mean_distance_from_O_to_its_4_nearest_Si_Å": [1.779, 1.782, 1.785]}, "(+1/0)_above_the_valence_band_eV": [0.366, 0.431, 0.519]}}, "run_times": ["HSE06 relaxation and search for lower states of the perfect supercell, in the DFT code (400 atoms): 40 s on one H200.", "HSE06 relaxation and search for lower states, in the DFT code, 3 runs (401 atoms): 42 to 47 s each on one H200.", "HSE06 relaxations and searches for lower states under strain of the perfect supercell, in the DFT code, 2 runs (400 atoms): 72 to 78 s each on one H200.", "HSE06 relaxations and searches for lower states under strain of the perfect supercell, in the DFT code, 2 runs (400 atoms): 73 to 140 s each on one H100.", "HSE06 relaxations and searches for lower states under strain, in the DFT code, 3 runs (401 atoms): 257 to 309 s each on one H200.", "DD-r²SCAN relaxation and search for lower states of the perfect supercell, in the DFT code (400 atoms): 55 s on one H200.", "DD-r²SCAN relaxation and search for lower states, in the DFT code, 2 runs (401 atoms): 52 to 60 s each on one H200.", "DD-r²SCAN relaxation and search for lower states, in the DFT code (401 atoms): 60 s on one H100.", "r²SCAN relaxation and search for lower states of the perfect supercell, in the DFT code (400 atoms): 135 s on 16 vCPUs (AMD EPYC).", "r²SCAN relaxation and search for lower states, in the DFT code, 3 runs (401 atoms): 121 to 168 s each on 16 vCPUs (AMD EPYC)."]}